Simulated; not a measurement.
{"series": "Competing phases: a (001) superlattice of anatase TiO₂ and another oxide, with 1 and 1 planes of cations in turn, stress-free", "what_changes": "that oxide", "about": "These values are gathered from the members' own records, and the series may have further members that aren't given here. A pair of members is compared in the methods that have both. The methods disagree on it if two put it in opposite orders, each by more than any stated margin, and it's otherwise too close to tell if one is within that margin. Signs are counted likewise. A percentage is null where the mean size is within the margin. Agreement between methods doesn't show that they're right.", "quantities": [{"quantity": "its energy over the compounds into which it could split, in meV per formula unit", "methods_and_checks": ["DFT in VASP at 0 K, in small ordered cells, from structures that the learned potential PET-MAD proposed. Each functional has its own relaxations, but for HSE06, which is on the r²SCAN+rVV10 structures. For such cells it has no check against measurements."], "members": [{"member": "GeO₂", "r²SCAN+rVV10": 195.5, "PBEsol": 141.1, "LDA": 170.1, "HSE06": 154.4}, {"member": "SnO₂", "r²SCAN+rVV10": 276.1, "PBEsol": 229.9, "LDA": 261.9, "HSE06": 224.4}], "agreement": {"margin": 1.5, "all methods": {"on_each_member's_sign": {"agree": 2, "disagree": 0}, "on_each_pair's_order": {"agree": 1, "disagree": 0}}, "PBEsol against r²SCAN+rVV10": {"on_each_member's_sign": {"agree": 2, "disagree": 0}, "on_each_pair's_order": {"agree": 1, "disagree": 0}, "mean_difference": -50.3, "mean_absolute_difference_as_percent_of_the_mean_size": 21.3, "mean_absolute_difference_in_changes_between_members_as_percent_of_their_mean_size": 10.2}, "LDA against r²SCAN+rVV10": {"on_each_member's_sign": {"agree": 2, "disagree": 0}, "on_each_pair's_order": {"agree": 1, "disagree": 0}, "mean_difference": -19.8, "mean_absolute_difference_as_percent_of_the_mean_size": 8.4, "mean_absolute_difference_in_changes_between_members_as_percent_of_their_mean_size": 13.9}, "HSE06 against r²SCAN+rVV10": {"on_each_member's_sign": {"agree": 2, "disagree": 0}, "on_each_pair's_order": {"agree": 1, "disagree": 0}, "mean_difference": -46.4, "mean_absolute_difference_as_percent_of_the_mean_size": 19.7, "mean_absolute_difference_in_changes_between_members_as_percent_of_their_mean_size": 13.2}}}]}